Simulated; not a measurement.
{"material": "F-43m BP(110) on P-3m1 HfS₂(0001)", "family": "junctions of semiconductors and insulators", "design": {"substrate": "HfS2", "film": "BP", "fit": 1}, "method": "One abrupt interface between two stoichiometric slabs in vacuum, at 0 K, with the film strained to the substrate. Indices are on the axes of each space group's standard setting. Each crystal was relaxed beforehand in r²SCAN+rVV10 in VASP. The learned potential PET-MAD ranked its faces and endings, and with D3 chose the arrangement, and but for magnetic metals and some other magnets set the film's thinning and inner displacements and each slab's far face, which DFT holds as they are. r²SCAN+rVV10 in our DFT code (PAW, 480 eV, dipole correction) relaxed up to 6 Å on each side of the interface, and the same atoms of each slab alone, for up to three pairs of endings. The values are those of the pair with the highest work of separation less the cost of its two cuts, which is the potential's less what the bare slabs gain in DFT. Band edges are those of the unstrained bulk crystals in HSE06, plus any spin–orbit shift from r²SCAN in VASP, lined up by the atoms' potentials in each slab's middle, and followed to the interface along any field there.", "check_against_measurements": {"summary": "The valence offsets were compared with published measurements on 103 pairs, whatever face was measured, and the conduction offsets on 40, many of them derived from measured gaps. They were 0.91 and 0.93 eV off (root mean square). Half of the valence offsets were within 0.38 eV, but 19 missed by over 1 eV, and the worst by 3.9 eV. Sorted afterwards, those with a face that is said to be made neutral by a partly filled plane, or with a warning of a field, did no better than predicting no change, and those with a gap of over 6 eV were about 1.2 eV off. The work and the dipole are unchecked. About a fifth of the library was added after this comparison: most of its magnets, ordered alloys and semimetals, every crystal of over 24 atoms, and those with Pr, Nd or a noble gas.", "properties": {"valence offset": {"bar": "missed, with a mean error in a change of 0.92 eV, against a bar of 0.35 and 1.76 for predicting no change", "least_change_taken_as_resolved": "0.95 eV"}, "conduction offset": {"bar": "missed, with a mean error in a change of 0.70 eV, against a bar of 0.35 and 1.42 for predicting no change", "least_change_taken_as_resolved": "0.95 eV"}}}, "known_limit": "Our DFT code often warns that a k-mesh, which is shifted off Γ, lacks the crystal's symmetry. For 107 bulk crystals with that warning, the HSE06 gaps were within 0.1 eV of VASP's. Its effect on the slabs is untested.", "warnings": ["Nothing tests how far the two crystals would react in time, or whether this interface could be grown. Other faces, endings or oxygen contents can give very different values."], "substrate": {"formula": "HfS2", "space_group": "P-3m1", "lattice_lengths_A": [3.63, 3.63, 5.885], "face": "(0001)", "cells_in_the_ending": 1, "outer_planes_before_relaxing": "S, Hf at 1.4 Å, S at 2.9 Å", "on_the_relaxed_bare_face": "each element's outermost atom lies at a depth of 0.0 Å for S and 1.4 Å for Hf", "hse06_gap_eV": 1.85, "r2scan_rvv10_gap_without_spin_orbit_coupling_eV": 1.33, "spin_orbit_coupling_included": true, "bare_ionisation_energy_eV": 6.81, "bare_electron_affinity_eV": 4.96}, "film": {"formula": "BP", "space_group": "F-43m", "lattice_lengths_A": [4.527, 4.527, 4.527], "face": "(110)", "cells_in_the_ending": 1, "outer_planes_before_relaxing": "BP, BP at 1.6 Å", "on_the_relaxed_bare_face": "each element's outermost atom lies at a depth of 0.0 Å for P and 0.5 Å for B", "note": "The lattice lengths are the unstrained crystal's, and the bare levels the strained film's.", "hse06_gap_eV": 1.95, "r2scan_rvv10_gap_without_spin_orbit_coupling_eV": 1.38, "spin_orbit_coupling_included": false, "bare_ionisation_energy_eV": 6.02, "bare_electron_affinity_eV": 4.07}, "fit": "4 cells of BP(110) on 5 of HfS₂(0001), with [1-10] along [1-100], in 57.1 Å² and 172 atoms; the film is strained by +0.2% and −1.8% in the plane and +0.2% along its normal", "values": {"valence_offset_eV": 0.83, "conduction_offset_eV": 0.94, "work_of_separation_J_per_m2": 0.29, "shortest_distance_across_A": 3.46, "interface_dipole_eV": 0.04, "alignment": "staggered (type II), with the lower conduction edge in HfS₂ and the higher valence edge in BP"}, "standard_errors": {}, "definitions": {"valence_offset_eV": "The film's valence edge less the substrate's.", "conduction_offset_eV": "The film's conduction edge less the substrate's.", "work_of_separation_J_per_m2": "The energy to part the interface into two relaxed slabs, with the film still strained.", "shortest_distance_across_A": "The shortest distance between an atom of the substrate and one of the film.", "interface_dipole_eV": "How far joining raises the film's levels against the substrate's, from where a common vacuum level puts them."}, "search": ["the learned potential PET-MAD, with D3's dispersion, relaxed 32 placings, and has a work of separation of 0.29 J/m² for this one", "HfS₂ ends, before relaxing and in one cell of its face, in S, Hf at 1.4 Å, S at 2.9 Å", "BP ends, before relaxing and in one cell of its face, in BP, BP at 1.6 Å"], "other_endings": [], "bonding": "shortest distance across 3.46 Å (P–S, the film's atom first); contacts within 1.17 times their covalent radii and 0.7 Å of both atoms' shortest: none", "structure": {"cell_A": [[0.0, 6.287, 0.0], [-9.075, -3.144, 0.0], [0.0, 0.0, 60.48]], "symbols": "S Hf S S Hf S S Hf S S Hf S S Hf S S Hf S S Hf S S Hf S S Hf S S Hf S S Hf S S Hf S S Hf S S Hf S S Hf S S Hf S S Hf S S Hf S S Hf S S Hf S B P B P B P B P B P B P B P B P B P B P B P B P B P B P B P B P B P B P B P B P B P B P B P B P B P B P B P B P B P B P B P B P B P B P B P B P B P B P B P B P B P B P B P B P B P B P B P B P B P B P B P B P B P B P B P B P", "substrate_atoms": 60, "positions_from_the_learned_potential_A": [[-5.45, 1.04, 7.89], [-7.27, -0.01, 9.33], [-7.26, 2.09, 10.76], [-5.44, 1.05, 13.77], [-7.26, 0.0, 15.21], [-7.26, 2.1, 16.65], [-5.44, 1.05, 19.66], [-7.26, 0.0, 21.1], [-7.26, 2.1, 22.53], [-5.46, 1.07, 25.53], [-7.27, 0.03, 26.96], [-7.28, 2.13, 28.38], [-1.82, 1.04, 7.89], [-3.64, -0.01, 9.33], [-3.63, 2.09, 10.76], [-1.81, 1.05, 13.77], [-3.63, 0.0, 15.21], [-3.63, 2.1, 16.65], [-1.81, 1.05, 19.66], [-3.63, 0.0, 21.1], [-3.63, 2.1, 22.53], [-1.82, 1.08, 25.52], [-3.64, 0.03, 26.95], [-3.64, 2.12, 28.41], [-3.63, 4.18, 7.89], [-5.45, 3.13, 9.33], [-5.45, -1.06, 10.76], [-3.63, 4.19, 13.77], [-5.44, 3.14, 15.21], [-5.44, -1.05, 16.65], [-3.63, 4.19, 19.66], [-5.44, 3.14, 21.1], [-5.44, -1.05, 22.53], [-3.64, 4.22, 25.53], [-5.45, 3.17, 26.96], [-5.44, -1.02, 28.4], [-7.26, -2.1, 7.89], [-0.01, 6.27, 9.33], [-0.0, 2.09, 10.76], [-7.26, -2.1, 13.77], [0.0, 0.0, 15.21], [-0.0, 2.1, 16.65], [-7.26, -2.1, 19.66], [0.0, 0.0, 21.1], [-0.0, 2.1, 22.53], [-7.26, -2.06, 25.53], [-0.0, 0.03, 26.94], [-0.01, 2.12, 28.42], [-0.0, 4.18, 7.89], [-1.82, 3.13, 9.33], [-1.82, 5.23, 10.76], [-0.0, 4.19, 13.77], [-1.81, 3.14, 15.21], [-1.81, 5.24, 16.65], [-0.0, 4.19, 19.66], [-1.81, 3.14, 21.1], [-1.81, 5.24, 22.53], [-0.01, 4.21, 25.53], [-1.82, 3.17, 26.96], [-1.81, 5.27, 28.38], [-8.02, 0.61, 52.11], [-8.97, 2.18, 52.59], [-0.97, 5.33, 50.86], [-6.62, 0.61, 50.84], [-7.78, 0.61, 49.22], [-8.92, 2.19, 49.24], [-0.97, 5.33, 47.63], [-6.65, 0.61, 47.63], [-7.78, 0.61, 46.03], [-8.92, 2.19, 46.03], [-0.97, 5.33, 44.42], [-6.65, 0.61, 44.42], [-7.78, 0.61, 42.82], [-8.92, 2.19, 42.82], [-0.97, 5.33, 41.22], [-6.65, 0.61, 41.22], [-7.78, 0.61, 39.61], [-8.92, 2.19, 39.61], [-0.97, 5.33, 38.01], [-6.65, 0.61, 38.01], [-7.77, 0.61, 36.41], [-8.91, 2.19, 36.41], [-0.97, 5.33, 34.81], [-6.65, 0.61, 34.8], [-7.77, 0.61, 33.18], [-8.89, 2.18, 33.2], [-1.21, 5.33, 31.92], [-6.7, 0.61, 31.46], [-3.48, 0.61, 52.11], [-4.43, 2.18, 52.59], [-5.5, 2.18, 50.86], [-2.09, 0.61, 50.84], [-3.24, 0.61, 49.22], [-4.38, 2.19, 49.24], [-5.51, 2.19, 47.63], [-2.11, 0.61, 47.63], [-3.24, 0.61, 46.03], [-4.38, 2.19, 46.03], [-5.51, 2.19, 44.42], [-2.11, 0.61, 44.42], [-3.24, 0.61, 42.82], [-4.38, 2.19, 42.82], [-5.51, 2.19, 41.22], [-2.11, 0.61, 41.22], [-3.24, 0.61, 39.61], [-4.38, 2.19, 39.61], [-5.51, 2.19, 38.01], [-2.11, 0.61, 38.01], [-3.23, 0.61, 36.41], [-4.38, 2.18, 36.41], [-5.5, 2.19, 34.82], [-2.11, 0.61, 34.8], [-3.23, 0.61, 33.18], [-4.35, 2.18, 33.2], [-5.75, 2.19, 31.92], [-2.16, 0.61, 31.45], [-8.02, -2.53, 52.11], [-8.97, -0.96, 52.59], [-0.97, 2.18, 50.86], [-6.62, 3.76, 50.84], [-7.78, -2.53, 49.22], [-8.92, -0.96, 49.24], [-0.97, 2.19, 47.63], [-6.65, 3.76, 47.63], [-7.78, -2.53, 46.03], [-8.92, -0.96, 46.03], [-0.97, 2.19, 44.42], [-6.65, 3.76, 44.42], [-7.78, -2.53, 42.82], [-8.92, -0.96, 42.82], [-0.97, 2.19, 41.22], [-6.65, 3.76, 41.22], [-7.78, -2.53, 39.61], [-8.92, -0.96, 39.61], [-0.97, 2.19, 38.01], [-6.65, 3.76, 38.01], [-7.77, -2.53, 36.41], [-8.91, -0.96, 36.41], [-0.97, 2.18, 34.81], [-6.65, 3.76, 34.8], [-7.77, -2.53, 33.18], [-8.89, -0.96, 33.19], [-1.21, 2.18, 31.91], [-6.71, 3.76, 31.45], [-3.48, 3.76, 52.11], [-4.43, -0.96, 52.59], [-5.5, -0.96, 50.86], [-2.09, 3.76, 50.84], [-3.24, 3.76, 49.22], [-4.38, -0.96, 49.24], [-5.51, -0.96, 47.63], [-2.11, 3.76, 47.63], [-3.24, 3.76, 46.03], [-4.38, -0.96, 46.03], [-5.51, -0.96, 44.42], [-2.11, 3.76, 44.42], [-3.24, 3.76, 42.82], [-4.38, -0.96, 42.82], [-5.51, -0.96, 41.22], [-2.11, 3.76, 41.22], [-3.24, 3.76, 39.61], [-4.38, -0.96, 39.61], [-5.51, -0.96, 38.01], [-2.11, 3.76, 38.01], [-3.23, 3.76, 36.41], [-4.38, -0.96, 36.41], [-5.51, -0.96, 34.81], [-2.11, 3.76, 34.8], [-3.23, 3.75, 33.18], [-4.35, -0.96, 33.2], [-5.75, -0.96, 31.92], [-2.17, 3.76, 31.46]], "relaxed_positions_A": [[-5.45, 1.04, 7.89], [-7.27, -0.01, 9.33], [-7.26, 2.09, 10.76], [-5.44, 1.05, 13.77], [-7.26, 0.0, 15.21], [-7.26, 2.1, 16.65], [-5.44, 1.05, 19.66], [-7.26, 0.0, 21.1], [-7.26, 2.1, 22.53], [-5.45, 1.07, 25.52], [-7.27, 0.02, 26.96], [-7.27, 2.13, 28.37], [-1.82, 1.04, 7.89], [-3.64, -0.01, 9.33], [-3.63, 2.09, 10.76], [-1.81, 1.05, 13.77], [-3.63, 0.0, 15.21], [-3.63, 2.1, 16.65], [-1.81, 1.05, 19.66], [-3.63, 0.0, 21.1], [-3.63, 2.1, 22.53], [-1.82, 1.08, 25.51], [-3.64, 0.03, 26.95], [-3.64, 2.12, 28.39], [-3.63, 4.18, 7.89], [-5.45, 3.13, 9.33], [-5.45, -1.06, 10.76], [-3.63, 4.19, 13.77], [-5.44, 3.14, 15.21], [-5.44, -1.05, 16.65], [-3.63, 4.19, 19.66], [-5.44, 3.14, 21.1], [-5.44, -1.05, 22.53], [-3.64, 4.22, 25.51], [-5.45, 3.16, 26.95], [-5.44, -1.03, 28.4], [-7.26, -2.1, 7.89], [-0.01, 6.27, 9.33], [-0.0, 2.09, 10.76], [-7.26, -2.1, 13.77], [0.0, 0.0, 15.21], [0.0, 2.1, 16.65], [-7.26, -2.1, 19.66], [0.0, 0.0, 21.1], [0.0, 2.1, 22.53], [-7.26, -2.06, 25.51], [-0.0, 0.02, 26.94], [-0.01, 2.11, 28.41], [-0.0, 4.18, 7.89], [-1.82, 3.13, 9.33], [-1.82, 5.23, 10.76], [0.0, 4.19, 13.77], [-1.81, 3.14, 15.21], [-1.81, 5.24, 16.65], [0.0, 4.19, 19.66], [-1.81, 3.14, 21.1], [-1.81, 5.24, 22.53], [-0.0, 4.2, 25.51], [-1.82, 3.16, 26.95], [-1.81, 5.27, 28.37], [-8.01, 0.61, 52.12], [-8.96, 2.18, 52.6], [-0.96, 5.33, 50.87], [-6.61, 0.61, 50.85], [-7.77, 0.61, 49.24], [-8.91, 2.18, 49.25], [-0.96, 5.33, 47.64], [-6.64, 0.61, 47.64], [-7.77, 0.61, 46.04], [-8.91, 2.18, 46.04], [-0.96, 5.33, 44.43], [-6.64, 0.61, 44.43], [-7.77, 0.61, 42.83], [-8.91, 2.18, 42.83], [-0.96, 5.33, 41.23], [-6.64, 0.61, 41.23], [-7.77, 0.61, 39.62], [-8.91, 2.18, 39.62], [-0.96, 5.33, 38.02], [-6.64, 0.61, 38.02], [-7.77, 0.61, 36.42], [-8.91, 2.18, 36.42], [-0.97, 5.33, 34.82], [-6.64, 0.61, 34.81], [-7.77, 0.61, 33.2], [-8.89, 2.18, 33.21], [-1.22, 5.33, 31.94], [-6.72, 0.61, 31.47], [-3.47, 0.61, 52.12], [-4.42, 2.18, 52.6], [-5.49, 2.18, 50.87], [-2.08, 0.61, 50.85], [-3.23, 0.61, 49.24], [-4.37, 2.18, 49.25], [-5.5, 2.18, 47.64], [-2.1, 0.61, 47.64], [-3.23, 0.61, 46.04], [-4.37, 2.18, 46.04], [-5.5, 2.18, 44.43], [-2.1, 0.61, 44.43], [-3.23, 0.61, 42.83], [-4.37, 2.18, 42.83], [-5.5, 2.18, 41.23], [-2.1, 0.61, 41.23], [-3.23, 0.61, 39.62], [-4.37, 2.18, 39.62], [-5.5, 2.18, 38.02], [-2.1, 0.61, 38.02], [-3.23, 0.61, 36.41], [-4.37, 2.18, 36.42], [-5.5, 2.18, 34.82], [-2.11, 0.61, 34.8], [-3.24, 0.61, 33.2], [-4.35, 2.18, 33.2], [-5.76, 2.18, 31.94], [-2.18, 0.61, 31.46], [-8.01, -2.53, 52.12], [-8.96, -0.96, 52.6], [-0.96, 2.18, 50.87], [-6.61, 3.75, 50.85], [-7.77, -2.53, 49.24], [-8.91, -0.96, 49.25], [-0.96, 2.18, 47.64], [-6.64, 3.76, 47.64], [-7.77, -2.53, 46.04], [-8.91, -0.96, 46.04], [-0.96, 2.18, 44.43], [-6.64, 3.76, 44.43], [-7.77, -2.53, 42.83], [-8.91, -0.96, 42.83], [-0.96, 2.18, 41.23], [-6.64, 3.76, 41.23], [-7.77, -2.53, 39.62], [-8.91, -0.96, 39.62], [-0.96, 2.18, 38.02], [-6.64, 3.76, 38.02], [-7.76, -2.53, 36.42], [-8.91, -0.96, 36.42], [-0.97, 2.18, 34.82], [-6.64, 3.76, 34.8], [-7.77, -2.53, 33.2], [-8.89, -0.96, 33.2], [-1.22, 2.19, 31.93], [-6.72, 3.76, 31.46], [-3.47, 3.75, 52.12], [-4.42, -0.96, 52.6], [-5.49, -0.96, 50.87], [-2.08, 3.75, 50.85], [-3.23, 3.76, 49.24], [-4.37, -0.96, 49.25], [-5.5, -0.96, 47.64], [-2.1, 3.76, 47.64], [-3.23, 3.76, 46.04], [-4.37, -0.96, 46.04], [-5.5, -0.96, 44.43], [-2.1, 3.76, 44.43], [-3.23, 3.76, 42.83], [-4.37, -0.96, 42.83], [-5.5, -0.96, 41.23], [-2.1, 3.76, 41.23], [-3.23, 3.76, 39.62], [-4.37, -0.96, 39.62], [-5.5, -0.96, 38.02], [-2.1, 3.76, 38.02], [-3.23, 3.76, 36.42], [-4.37, -0.96, 36.42], [-5.5, -0.96, 34.82], [-2.11, 3.76, 34.81], [-3.24, 3.76, 33.2], [-4.35, -0.96, 33.2], [-5.75, -0.96, 31.94], [-2.18, 3.76, 31.46]], "largest_force_eV_per_A": 0.035}, "run_times": ["structure search with the learned potential PET-MAD and D3 (172 atoms): 519 s on 16 vCPUs (AMD EPYC).", "r²SCAN+rVV10 potentials and edges of a bulk crystal in our DFT code, 2 runs (2 to 3 atoms): 5 to 6 s each on 16 vCPUs (AMD EPYC, Intel Xeon).", "HSE06 band edges of a bulk crystal in our DFT code, 2 runs (2 to 3 atoms): 7 to 8 s each on 16 vCPUs (AMD EPYC, Intel Xeon).", "r²SCAN+rVV10 relaxation of a slab in our DFT code, 3 runs (60 to 172 atoms): 33 to 277 s each on 16 vCPUs (AMD EPYC).", "r²SCAN+rVV10 single point of a slab in our DFT code, 3 runs (60 to 172 atoms): 48 to 209 s each on 16 vCPUs (AMD EPYC, Intel Xeon)."]}